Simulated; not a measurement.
{"material": "Fm-3m Pt(100) on I4₁/a SrMoO₄(001)", "family": "metals on semiconductors and insulators", "design": {"substrate": "SrMoO4", "film": "Pt", "fit": 1}, "method": "One abrupt interface between two stoichiometric slabs in vacuum, at 0 K, with the film strained to the substrate. Indices are on the axes of each space group's standard setting. Each crystal was relaxed beforehand in r²SCAN+rVV10 in VASP. The learned potential PET-MAD ranked its faces and endings, and with D3 chose the arrangement, and but for magnetic metals and some other magnets set the film's thinning and inner displacements and each slab's far face, which DFT holds as they are. r²SCAN+rVV10 in our DFT code (PAW, 480 eV, dipole correction) relaxed up to 6 Å on each side of the interface, and the same atoms of each slab alone, for up to three pairs of endings. The values are those of the pair with the highest work of separation less the cost of its two cuts, which is the potential's less what the bare slabs gain in DFT. Band edges are those of the unstrained bulk crystals in HSE06, plus any spin–orbit shift from r²SCAN in VASP, lined up by the atoms' potentials in each slab's middle, and followed to the interface along any field there.", "check_against_measurements": {"summary": "The barriers were compared with published measurements on 249 pairs, whatever face was measured and with a pair's two barriers related by its measured gap, and were 0.45 eV off for electrons and 0.53 for holes (root mean square), with the largest misses on wide gaps. Their differences between two substrates under one metal beat predicting none, though for electrons only narrowly without the gaps of over 5 eV, but those between two metals on one substrate didn't: they were 0.44 eV off against 0.38, though 70% of those measured at 0.2 eV or more had the right sign. The works were compared with those of 62 pairs, mostly from liquid drops on ceramics or glass and then raised by 28% (the median by which the solid metals' calculated surface energies exceed their liquids' measured surface tensions), and were 0.76 J/m² too high on average, most of all on nitrides, SiC and diamond, and their differences were worse than predicting none (1.04 against 0.54 J/m²). The dipole is unchecked. Where two metals' barriers were calculated to differ by 0.65 eV or more, the measured difference was typically a third of that, so a ranking of metals is the calculation's, and may not hold in real contacts. The 25 electron barriers that were calculated at 0.6 eV or less, with 1.5 eV or more for holes, were 0.5 eV too low on average. About a fifth of the library was added after this comparison: most of its magnets, ordered alloys and semimetals, every crystal of over 24 atoms, and those with Pr, Nd or a noble gas. Eleven electron barriers with those metals, seven of them Cr's, were then 0.77 eV off, or 0.43 without Cr on BN, which was 2.2 eV too low. Three more were stopped unfinished.", "properties": {"electron barrier": {"bar": "missed, with an error in a change of substrate of 0.63 eV, against a bar of 0.40 and 1.31 for predicting no change", "least_change_taken_as_resolved": "0.65 eV"}, "hole barrier": {"bar": "missed, with an error in a change of substrate of 0.80 eV, against a bar of 0.40 and 1.71 for predicting no change", "least_change_taken_as_resolved": "0.8 eV"}}, "failed": {"a barrier's change between two metals on one substrate": "an error of 0.44 eV, against a bar of 0.40 and 0.38 for predicting no change", "work of separation": "an error in a change of 1.04 J/m², against a bar of 0.45 and 0.54 for predicting no change"}}, "known_limit": "Against measurements of liquid metals on crystals with a gap, this method's works of separation did worse than predicting no change. They are those of ideal, clean faces, and can be many times the measured ones, above all on diamond, SiC and nitrides. Our DFT code often warns that a k-mesh, which is shifted off Γ, lacks the crystal's symmetry. For 107 bulk crystals with that warning, the HSE06 gaps were within 0.1 eV of VASP's. Its effect on the slabs is untested.", "warnings": ["Nothing tests how far the two crystals would react in time, or whether this interface could be grown. Other faces, endings or oxygen contents can give very different values."], "substrate": {"formula": "SrMoO4", "space_group": "I4_1/a", "lattice_lengths_A": [5.392, 5.392, 11.893], "face": "(001)", "cells_in_the_ending": 1, "outer_planes_before_relaxing": "O₂, SrMo at 1.0 Å, O₂ at 2.0 Å, O₂ at 3.0 Å", "on_the_relaxed_bare_face": "each element's outermost atom lies at a depth of 0.0 Å for O, 1.0 Å for Sr and 1.0 Å for Mo", "hse06_gap_eV": 5.18, "r2scan_rvv10_gap_without_spin_orbit_coupling_eV": 4.1, "spin_orbit_coupling_included": true, "bare_ionisation_energy_eV": 8.2, "bare_electron_affinity_eV": 3.02}, "film": {"formula": "Pt", "space_group": "Fm-3m", "lattice_lengths_A": [3.935, 3.935, 3.935], "face": "(100)", "cells_in_the_ending": 1, "outer_planes_before_relaxing": "Pt, Pt at 2.0 Å", "note": "The lattice lengths are the unstrained crystal's, and the bare levels the strained film's.", "bare_work_function_eV": 5.87}, "fit": "4 cells of Pt(100) on 1 of SrMoO₄(001), with [01-1] along [100], in 29.1 Å² and 66 atoms; the film is strained by −3.1% and −3.1% in the plane and +4.5% along its normal", "values": {"electron_barrier_eV": 1.39, "hole_barrier_eV": 3.8, "work_of_separation_J_per_m2": 0.85, "shortest_distance_across_A": 2.11, "interface_dipole_eV": 1.46}, "standard_errors": {}, "definitions": {"electron_barrier_eV": "The substrate's conduction edge less the Fermi level.", "hole_barrier_eV": "The Fermi level less the substrate's valence edge.", "work_of_separation_J_per_m2": "The energy to part the interface into two relaxed slabs, with the film still strained.", "shortest_distance_across_A": "The shortest distance between an atom of the substrate and one of the film.", "interface_dipole_eV": "How far joining raises the film's levels against the substrate's, from where a common vacuum level puts them."}, "search": ["the learned potential PET-MAD, with D3's dispersion, relaxed 32 placings, and has a work of separation of 0.90 J/m² for this one", "SrMoO₄ ends, before relaxing and in one cell of its face, in O₂, SrMo at 1.0 Å, O₂ at 2.0 Å, O₂ at 3.0 Å"], "other_endings": [], "bonding": "shortest distance across 2.11 Å (Pt–O, the film's atom first); contacts within 1.17 times their covalent radii and 0.7 Å of both atoms' shortest: Pt–O 6.9 per nm² at 2.11 Å, Pt–Sr 6.9 per nm² at 3.59–3.62 Å", "structure": {"cell_A": [[5.392, 0.0, 0.0], [0.0, 5.392, 0.0], [0.0, 0.0, 46.08]], "symbols": "O O Sr Mo O O O O Sr Mo O O O O Sr Mo O O O O Sr Mo O O O O Sr Mo O O O O Sr Mo O O O O Sr Mo O O Pt Pt Pt Pt Pt Pt Pt Pt Pt Pt Pt Pt Pt Pt Pt Pt Pt Pt Pt Pt Pt Pt Pt Pt", "substrate_atoms": 42, "positions_from_the_learned_potential_A": [[0.83, 4.21, 7.08], [4.55, 1.18, 7.08], [2.69, 2.7, 8.05], [5.39, 0.0, 8.07], [4.1, 4.54, 8.99], [1.29, 0.85, 8.99], [1.27, 3.49, 10.01], [4.12, 1.9, 10.01], [2.69, 0.0, 10.98], [5.39, 2.7, 10.97], [4.63, 3.95, 11.95], [0.76, 1.44, 11.95], [3.46, 1.42, 12.98], [1.93, 3.97, 12.98], [5.39, 5.39, 13.96], [2.7, 2.7, 13.96], [1.42, 1.93, 14.94], [3.97, 3.46, 14.94], [3.97, 0.76, 15.95], [1.42, 4.63, 15.95], [5.39, 2.7, 16.93], [2.7, 5.39, 16.93], [1.93, 1.27, 17.91], [3.46, 4.12, 17.91], [0.76, 4.12, 18.92], [4.63, 1.27, 18.92], [2.7, 2.7, 19.9], [5.39, 5.39, 19.9], [4.12, 4.63, 20.88], [1.27, 0.76, 20.88], [1.25, 3.46, 21.94], [4.14, 1.93, 21.94], [2.7, 0.0, 22.84], [0.0, 2.69, 22.92], [4.58, 3.94, 23.9], [0.82, 1.45, 23.9], [3.54, 1.4, 24.84], [1.87, 3.99, 24.83], [0.01, 5.39, 25.87], [2.71, 2.7, 25.73], [1.47, 1.87, 26.73], [3.94, 3.51, 26.73], [2.74, 5.37, 39.0], [1.39, 1.32, 37.0], [2.74, 5.36, 34.95], [1.39, 1.31, 32.91], [2.73, 0.01, 30.84], [1.52, 1.27, 28.75], [0.04, 5.37, 39.0], [4.09, 1.32, 37.0], [0.04, 5.36, 34.95], [4.09, 1.33, 32.9], [0.03, 5.34, 30.82], [4.19, 1.37, 28.88], [2.74, 2.67, 39.0], [1.39, 4.02, 37.0], [2.74, 2.67, 34.95], [1.39, 4.01, 32.9], [2.79, 2.7, 30.88], [1.47, 4.0, 28.89], [0.04, 2.67, 39.0], [4.09, 4.02, 37.0], [0.04, 2.67, 34.95], [4.09, 4.03, 32.91], [0.1, 2.65, 30.87], [4.19, 4.1, 28.74]], "relaxed_positions_A": [[0.83, 4.21, 7.08], [4.55, 1.18, 7.08], [2.69, 2.7, 8.05], [5.39, 0.0, 8.07], [4.1, 4.54, 8.99], [1.29, 0.85, 8.99], [1.27, 3.49, 10.01], [4.12, 1.9, 10.01], [2.69, 0.0, 10.98], [5.39, 2.7, 10.97], [4.63, 3.95, 11.95], [0.76, 1.44, 11.95], [3.46, 1.42, 12.98], [1.93, 3.97, 12.98], [5.39, 5.39, 13.96], [2.7, 2.7, 13.96], [1.42, 1.93, 14.94], [3.97, 3.46, 14.94], [3.97, 0.76, 15.95], [1.42, 4.63, 15.95], [5.39, 2.7, 16.93], [2.7, 5.39, 16.93], [1.93, 1.27, 17.91], [3.46, 4.12, 17.91], [0.76, 4.12, 18.92], [4.63, 1.27, 18.92], [2.7, 2.7, 19.9], [5.39, 5.39, 19.9], [4.12, 4.63, 20.88], [1.27, 0.76, 20.88], [1.25, 3.46, 21.9], [4.14, 1.93, 21.9], [2.7, -0.0, 22.86], [0.0, 2.69, 22.89], [4.6, 3.96, 23.86], [0.81, 1.44, 23.86], [3.55, 1.41, 24.81], [1.87, 3.99, 24.83], [0.01, 5.4, 25.87], [2.72, 2.7, 25.73], [1.48, 1.83, 26.69], [3.97, 3.54, 26.69], [2.74, 5.38, 39.03], [1.39, 1.33, 37.03], [2.74, 5.37, 34.98], [1.39, 1.32, 32.94], [2.74, -0.01, 30.86], [1.41, 1.31, 28.74], [0.04, 5.38, 39.03], [4.09, 1.33, 37.03], [0.04, 5.37, 34.98], [4.09, 1.34, 32.9], [0.04, 5.37, 30.86], [4.1, 1.34, 28.93], [2.74, 2.68, 39.03], [1.39, 4.03, 37.03], [2.74, 2.68, 34.98], [1.39, 4.02, 32.9], [2.74, 2.68, 30.89], [1.38, 4.02, 28.93], [0.04, 2.68, 39.03], [4.09, 4.03, 37.03], [0.04, 2.68, 34.98], [4.09, 4.04, 32.94], [0.04, 2.68, 30.88], [4.07, 4.05, 28.74]], "largest_force_eV_per_A": 0.041}, "run_times": ["structure search with the learned potential PET-MAD and D3 (66 atoms): 140 s on 16 vCPUs (AMD EPYC).", "r²SCAN+rVV10 potentials and edges of a bulk crystal in our DFT code (12 atoms): 10 s on 16 vCPUs (Intel Xeon).", "HSE06 band edges of a bulk crystal in our DFT code (12 atoms): 11 s on 16 vCPUs (AMD EPYC).", "r²SCAN+rVV10 relaxation of a slab in our DFT code, 3 runs (24 to 66 atoms): 38 to 373 s each on 16 vCPUs (AMD EPYC, Intel Xeon).", "r²SCAN+rVV10 single point of a slab in our DFT code, 3 runs (24 to 66 atoms): 18 to 97 s each on 16 vCPUs (AMD EPYC)."]}